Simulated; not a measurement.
{"series": "The 180° wall on (21-30), an IDB* with a kink every 2½ cells, whose step moves those kinks, in AlN alloyed with B, in arrangement 2", "what_changes": "the share of its Al that is replaced", "about": "These values are gathered from the members' own records, and the series may have further members that aren't given here. A pair of members is compared in the methods that have both. The methods disagree on it if two put it in opposite orders, each by more than any stated margin, and it's otherwise too close to tell if one is within that margin. Signs are counted likewise. A percentage is null where the mean size is within the margin. Agreement between methods doesn't show that they're right.", "quantities": [{"quantity": "the wall's energy, in mJ/m²", "methods_and_checks": ["Plane-wave PAW DFT at 0 K in the DFT code. The structures are r²SCAN+rVV10's, and the other methods are single points on those, scaled to their own lattices. No directly measured wall energy was found to check these against."], "members": [{"member": "4.6%", "r²SCAN+rVV10": 310.0, "r²SCAN": 296.0, "PBEsol": 302.0, "LDA": 318.0, "HSE06": 300.0}, {"member": "8.3%", "r²SCAN+rVV10": 308.0, "r²SCAN": 294.0, "PBEsol": 302.0, "LDA": 318.0, "HSE06": 299.0}, {"member": "13.0%", "r²SCAN+rVV10": 304.0, "r²SCAN": 288.0, "PBEsol": 301.0, "LDA": 320.0, "HSE06": 294.0}, {"member": "16.7%", "r²SCAN+rVV10": 315.0, "r²SCAN": 302.0, "PBEsol": 306.0, "LDA": 322.0, "HSE06": 304.0}, {"member": "20.4%", "r²SCAN+rVV10": 280.0, "r²SCAN": 265.0, "PBEsol": 276.0, "LDA": 295.0, "HSE06": 268.0}], "agreement": {"margin": 10.0, "all methods": {"on_each_member's_sign": {"agree": 5, "disagree": 0}, "on_each_pair's_order": {"agree": 4, "disagree": 0, "too_close_to_tell": 6}}, "r²SCAN against r²SCAN+rVV10": {"on_each_member's_sign": {"agree": 5, "disagree": 0}, "on_each_pair's_order": {"agree": 5, "disagree": 0, "too_close_to_tell": 5}, "mean_difference": -14.4, "mean_absolute_difference_as_percent_of_the_mean_size": 4.7, "mean_absolute_difference_in_changes_between_members_as_percent_of_their_mean_size": 9.2}, "PBEsol against r²SCAN+rVV10": {"on_each_member's_sign": {"agree": 5, "disagree": 0}, "on_each_pair's_order": {"agree": 4, "disagree": 0, "too_close_to_tell": 6}, "mean_difference": -6.0, "mean_absolute_difference_as_percent_of_the_mean_size": 2.0, "mean_absolute_difference_in_changes_between_members_as_percent_of_their_mean_size": 21.1}, "LDA against r²SCAN+rVV10": {"on_each_member's_sign": {"agree": 5, "disagree": 0}, "on_each_pair's_order": {"agree": 4, "disagree": 0, "too_close_to_tell": 6}, "mean_difference": 11.2, "mean_absolute_difference_as_percent_of_the_mean_size": 3.7, "mean_absolute_difference_in_changes_between_members_as_percent_of_their_mean_size": 32.9}, "HSE06 against r²SCAN+rVV10": {"on_each_member's_sign": {"agree": 5, "disagree": 0}, "on_each_pair's_order": {"agree": 4, "disagree": 0, "too_close_to_tell": 6}, "mean_difference": -10.4, "mean_absolute_difference_as_percent_of_the_mean_size": 3.4, "mean_absolute_difference_in_changes_between_members_as_percent_of_their_mean_size": 9.2}}}]}